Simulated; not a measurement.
{"material": "Fm-3m CdO(100) on P-3m1 BaMg₂Bi₂(10-11)", "family": "junctions of semiconductors and insulators", "design": {"substrate": "BaMg2Bi2", "film": "CdO", "fit": 1}, "method": "One abrupt interface between two stoichiometric slabs in vacuum, at 0 K, with the film strained to the substrate. Indices are on the axes of each space group's standard setting. Each crystal was relaxed beforehand in r²SCAN+rVV10 in VASP. The learned potential PET-MAD ranked its faces and endings, and with D3 chose the arrangement, and but for magnetic metals and some other magnets set the film's thinning and inner displacements and each slab's far face, which DFT holds as they are. r²SCAN+rVV10 in our DFT code (PAW, 480 eV, dipole correction) relaxed up to 6 Å on each side of the interface, and the same atoms of each slab alone, for up to three pairs of endings. The values are those of the pair with the highest work of separation less the cost of its two cuts, which is the potential's less what the bare slabs gain in DFT. Band edges are those of the unstrained bulk crystals in HSE06, plus any spin–orbit shift, lined up by the atoms' potentials in each slab's middle, and followed to the interface along any field there. The spin–orbit shifts of BaMg₂Bi₂ and CdO are HSE06's own, on that build. They're how far the whole zone's edges move, against the mean potential, when the coupling is turned on.", "check_against_measurements": {"summary": "The valence offsets were compared with published measurements on 103 pairs, whatever face was measured, and the conduction offsets on 40, many of them derived from measured gaps. They were 0.91 and 0.93 eV off (root mean square). Half of the valence offsets were within 0.38 eV, but 19 missed by over 1 eV, and the worst by 3.9 eV. Sorted afterwards, those with a face that is said to be made neutral by a partly filled plane, or with a warning of a field, did no better than predicting no change, and those with a gap of over 6 eV were about 1.2 eV off. The work and the dipole are unchecked. About a fifth of the library was added after this comparison: most of its magnets, ordered alloys and semimetals, every crystal of over 24 atoms, and those with Pr, Nd or a noble gas.", "properties": {"valence offset": {"bar": "missed, with a mean error in a change of 0.92 eV, against a bar of 0.35 and 1.76 for predicting no change", "least_change_taken_as_resolved": "0.95 eV"}, "conduction offset": {"bar": "missed, with a mean error in a change of 0.70 eV, against a bar of 0.35 and 1.42 for predicting no change", "least_change_taken_as_resolved": "0.95 eV"}}}, "known_limit": "Our DFT code often warns that a k-mesh, which is shifted off Γ, lacks the crystal's symmetry. For 107 bulk crystals with that warning, the HSE06 gaps were within 0.1 eV of VASP's. Its effect on the slabs is untested.", "warnings": ["Nothing tests how far the two crystals would react in time, or whether this interface could be grown. Other faces, endings or oxygen contents can give very different values."], "caution": "Some of these results are doubtful; see the notes after them.", "substrate": {"formula": "BaMg2Bi2", "space_group": "P-3m1", "lattice_lengths_A": [4.86, 4.86, 8.248], "face": "(10-11)", "cells_in_the_ending": 1, "outer_planes_before_relaxing": "Mg, BaBi at 1.0 Å, Bi at 1.3 Å, Mg at 2.2 Å", "on_the_relaxed_bare_face": "each element's outermost atom lies at a depth of 0.0 Å for Mg, 0.3 Å for Bi and 0.6 Å for Ba", "hse06_gap_eV": 0.49, "r2scan_rvv10_gap_without_spin_orbit_coupling_eV": 1.05, "spin_orbit_coupling_included": true, "bare_ionisation_energy_eV": 3.27, "bare_electron_affinity_eV": 2.78}, "film": {"formula": "CdO", "space_group": "Fm-3m", "lattice_lengths_A": [4.706, 4.706, 4.706], "face": "(100)", "cells_in_the_ending": 1, "outer_planes_before_relaxing": "CdO, CdO at 2.4 Å", "on_the_relaxed_bare_face": "each element's outermost atom lies at a depth of 0.0 Å for O and 0.0 Å for Cd", "note": "The lattice lengths are the unstrained crystal's, and the bare levels the strained film's.", "hse06_gap_eV": 0.88, "r2scan_rvv10_gap_without_spin_orbit_coupling_eV": 0.06, "spin_orbit_coupling_included": true, "bare_ionisation_energy_eV": 5.74, "bare_electron_affinity_eV": 4.85}, "fit": "8 cells of CdO(100) on 2 of BaMg₂Bi₂(10-11), with [001] along [1-210], in 90.0 Å² and 220 atoms; the film is strained by +3.3% and −1.6% in the plane and −0.4% along its normal", "values": {"valence_offset_eV": null, "conduction_offset_eV": null, "work_of_separation_J_per_m2": 0.99, "shortest_distance_across_A": 1.99, "interface_dipole_eV": null, "alignment": null}, "standard_errors": {"valence_offset_eV": null, "conduction_offset_eV": null, "interface_dipole_eV": null}, "definitions": {"valence_offset_eV": "The film's valence edge less the substrate's.", "conduction_offset_eV": "The film's conduction edge less the substrate's.", "work_of_separation_J_per_m2": "The energy to part the interface into two relaxed slabs, with the film still strained.", "shortest_distance_across_A": "The shortest distance between an atom of the substrate and one of the film.", "interface_dipole_eV": "How far joining raises the film's levels against the substrate's, from where a common vacuum level puts them.", "standard_errors": "Rough allowances for tied endings, a field in a slab, charge in r²SCAN's bands or a semimetal's gap on the k-mesh. They aren't statistical, and leave out the method's own error."}, "search": ["the learned potential PET-MAD, with D3's dispersion, relaxed 32 placings, and has a work of separation of 1.02 J/m² for this one", "BaMg₂Bi₂ ends, before relaxing and in one cell of its face, in Mg, BaBi at 1.0 Å, Bi at 1.3 Å, Mg at 2.2 Å", "CdO ends, before relaxing and in one cell of its face, in CdO, CdO at 2.4 Å"], "other_endings": [], "bonding": "shortest distance across 1.99 Å (O–Mg, the film's atom first); contacts within 1.17 times their covalent radii and 0.7 Å of both atoms' shortest: O–Mg 2.2 per nm² at 1.99 Å, O–Ba 2.2 per nm² at 2.78–2.79 Å, Cd–Bi 6.7 per nm² at 3.31–3.42 Å, Cd–Ba 2.2 per nm² at 3.36 Å", "structure": {"cell_A": [[4.86, 0.0, 0.0], [0.0, 18.52, 0.0], [0.0, 0.0, 57.6]], "symbols": "Mg Bi Ba Bi Mg Mg Bi Ba Bi Mg Mg Bi Ba Bi Mg Mg Bi Ba Bi Mg Mg Bi Ba Bi Mg Mg Bi Ba Bi Mg Mg Bi Ba Bi Mg Mg Bi Ba Bi Mg Mg Bi Ba Bi Mg Mg Bi Ba Bi Mg Mg Bi Ba Bi Mg Mg Bi Ba Bi Mg Cd O Cd O Cd O Cd O Cd O Cd O Cd O Cd O Cd O Cd O Cd O Cd O Cd O Cd O Cd O Cd O Cd O Cd O Cd O Cd O Cd O Cd O Cd O Cd O Cd O Cd O Cd O Cd O Cd O Cd O Cd O Cd O Cd O Cd O Cd O Cd O Cd O Cd O Cd O Cd O Cd O Cd O Cd O Cd O Cd O Cd O Cd O Cd O Cd O Cd O Cd O Cd O Cd O Cd O Cd O Cd O Cd O Cd O Cd O Cd O Cd O Cd O Cd O Cd O Cd O Cd O Cd O Cd O Cd O Cd O Cd O Cd O Cd O Cd O Cd O Cd O Cd O Cd O Cd O Cd O", "substrate_atoms": 60, "positions_from_the_learned_potential_A": [[2.43, 4.9, 7.06], [4.86, 6.36, 7.36], [2.43, 8.95, 7.64], [2.43, 2.22, 7.89], [4.86, 3.63, 8.79], [0.0, 6.78, 10.29], [2.43, 8.27, 11.14], [2.43, 1.61, 11.43], [4.86, 4.19, 11.68], [2.43, 5.66, 12.51], [2.43, 8.73, 14.09], [2.43, 0.94, 14.92], [4.86, 3.52, 15.18], [2.43, 6.1, 15.43], [0.0, 7.57, 16.26], [2.43, 1.38, 17.84], [0.0, 2.85, 18.67], [2.43, 5.43, 18.92], [4.86, 8.02, 19.18], [0.0, 0.22, 20.01], [4.86, 3.3, 21.59], [2.43, 4.76, 22.42], [4.85, 7.34, 22.77], [0.05, 0.66, 22.94], [2.48, 2.14, 23.73], [2.53, 5.18, 25.35], [0.06, 6.57, 26.24], [0.27, 18.41, 26.74], [2.79, 2.51, 26.63], [0.49, 3.98, 27.43], [4.86, 14.16, 7.06], [2.43, 15.62, 7.36], [4.86, 18.21, 7.64], [4.86, 11.48, 7.89], [2.43, 12.89, 8.79], [2.43, 16.04, 10.29], [4.86, 17.53, 11.14], [4.86, 10.87, 11.43], [2.43, 13.45, 11.68], [0.0, 14.92, 12.51], [4.86, 17.99, 14.09], [0.0, 10.2, 14.92], [2.43, 12.78, 15.18], [4.86, 15.36, 15.43], [2.43, 16.83, 16.26], [4.86, 10.64, 17.84], [2.43, 12.11, 18.67], [4.86, 14.69, 18.92], [2.43, 17.28, 19.18], [2.43, 9.48, 20.01], [2.43, 12.56, 21.59], [0.0, 14.02, 22.42], [2.44, 16.6, 22.77], [2.38, 9.92, 22.94], [4.8, 11.4, 23.73], [4.76, 14.44, 25.34], [2.38, 15.83, 26.24], [2.17, 9.15, 26.74], [4.5, 11.77, 26.63], [1.94, 13.24, 27.43], [1.21, 17.91, 50.53], [3.64, 17.91, 50.54], [3.64, 17.91, 48.22], [1.21, 17.91, 48.21], [1.21, 17.91, 45.9], [3.64, 17.91, 45.9], [3.64, 17.91, 43.55], [1.21, 17.91, 43.55], [1.21, 17.91, 41.21], [3.64, 17.91, 41.21], [3.64, 17.91, 38.87], [1.21, 17.91, 38.87], [1.21, 17.91, 36.52], [3.64, 17.91, 36.52], [3.64, 17.91, 34.18], [1.21, 17.91, 34.18], [1.18, 17.9, 31.87], [3.62, 17.89, 31.89], [3.55, 17.86, 29.64], [1.09, 17.98, 29.28], [1.21, 4.02, 50.53], [3.64, 4.02, 50.54], [3.64, 4.02, 48.22], [1.21, 4.02, 48.21], [1.21, 4.02, 45.9], [3.64, 4.02, 45.9], [3.64, 4.02, 43.55], [1.21, 4.02, 43.55], [1.21, 4.02, 41.21], [3.64, 4.02, 41.21], [3.64, 4.02, 38.87], [1.21, 4.02, 38.87], [1.21, 4.02, 36.52], [3.64, 4.02, 36.52], [3.64, 4.02, 34.18], [1.21, 4.02, 34.18], [1.12, 4.04, 31.87], [3.55, 4.01, 31.82], [3.41, 4.01, 29.57], [0.93, 4.04, 29.37], [3.64, 1.7, 50.53], [1.21, 1.7, 50.54], [1.21, 1.7, 48.22], [3.64, 1.7, 48.21], [3.64, 1.7, 45.9], [1.21, 1.7, 45.9], [1.21, 1.7, 43.55], [3.64, 1.7, 43.55], [3.64, 1.7, 41.21], [1.21, 1.7, 41.21], [1.21, 1.7, 38.87], [3.64, 1.7, 38.87], [3.64, 1.7, 36.52], [1.21, 1.7, 36.52], [1.21, 1.7, 34.18], [3.64, 1.7, 34.18], [3.63, 1.69, 31.9], [1.2, 1.71, 31.83], [1.2, 1.7, 29.57], [3.65, 1.6, 29.64], [1.21, 8.65, 50.53], [3.64, 8.65, 50.54], [3.64, 8.65, 48.22], [1.21, 8.65, 48.21], [1.21, 8.65, 45.9], [3.64, 8.65, 45.9], [3.64, 8.65, 43.55], [1.21, 8.65, 43.55], [1.21, 8.65, 41.21], [3.64, 8.65, 41.21], [3.64, 8.65, 38.87], [1.21, 8.65, 38.87], [1.21, 8.65, 36.52], [3.64, 8.65, 36.52], [3.64, 8.65, 34.18], [1.21, 8.65, 34.18], [1.24, 8.64, 31.87], [3.66, 8.63, 31.89], [3.73, 8.6, 29.65], [1.32, 8.72, 29.28], [3.64, 6.33, 50.53], [1.21, 6.33, 50.54], [1.21, 6.33, 48.22], [3.64, 6.33, 48.21], [3.64, 6.33, 45.9], [1.21, 6.33, 45.9], [1.21, 6.33, 43.55], [3.64, 6.33, 43.55], [3.64, 6.33, 41.21], [1.21, 6.33, 41.21], [1.21, 6.33, 38.87], [3.64, 6.33, 38.87], [3.64, 6.33, 36.52], [1.21, 6.33, 36.52], [1.21, 6.33, 34.18], [3.64, 6.33, 34.18], [3.59, 6.31, 31.87], [1.15, 6.35, 31.75], [1.13, 6.4, 29.39], [3.49, 6.34, 29.57], [1.21, 13.28, 50.53], [3.64, 13.28, 50.54], [3.64, 13.28, 48.22], [1.21, 13.28, 48.21], [1.21, 13.28, 45.9], [3.64, 13.28, 45.9], [3.64, 13.28, 43.55], [1.21, 13.28, 43.55], [1.21, 13.28, 41.21], [3.64, 13.28, 41.21], [3.64, 13.28, 38.87], [1.21, 13.28, 38.87], [1.21, 13.28, 36.52], [3.64, 13.28, 36.52], [3.64, 13.28, 34.18], [1.21, 13.28, 34.18], [1.31, 13.3, 31.87], [3.73, 13.27, 31.82], [3.88, 13.27, 29.57], [1.49, 13.3, 29.36], [3.64, 10.96, 50.53], [1.21, 10.96, 50.54], [1.21, 10.96, 48.22], [3.64, 10.96, 48.21], [3.64, 10.96, 45.9], [1.21, 10.96, 45.9], [1.21, 10.96, 43.55], [3.64, 10.96, 43.55], [3.64, 10.96, 41.21], [1.21, 10.96, 41.21], [1.21, 10.96, 38.87], [3.64, 10.96, 38.87], [3.64, 10.96, 36.52], [1.21, 10.96, 36.52], [1.21, 10.96, 34.18], [3.64, 10.96, 34.18], [3.65, 10.95, 31.9], [1.22, 10.97, 31.83], [1.22, 10.97, 29.57], [3.62, 10.86, 29.64], [3.64, 15.59, 50.53], [1.21, 15.59, 50.54], [1.21, 15.59, 48.22], [3.64, 15.59, 48.21], [3.64, 15.59, 45.9], [1.21, 15.59, 45.9], [1.21, 15.59, 43.55], [3.64, 15.59, 43.55], [3.64, 15.59, 41.21], [1.21, 15.59, 41.21], [1.21, 15.59, 38.87], [3.64, 15.59, 38.87], [3.64, 15.59, 36.52], [1.21, 15.59, 36.52], [1.21, 15.59, 34.18], [3.64, 15.59, 34.18], [3.69, 15.58, 31.87], [1.27, 15.6, 31.75], [1.3, 15.66, 29.4], [3.79, 15.6, 29.58]], "relaxed_positions_A": [[2.43, 4.9, 7.06], [4.86, 6.36, 7.36], [2.43, 8.95, 7.64], [2.43, 2.22, 7.89], [4.86, 3.63, 8.79], [0.0, 6.78, 10.29], [2.43, 8.27, 11.14], [2.43, 1.61, 11.43], [4.86, 4.19, 11.68], [2.43, 5.66, 12.51], [2.43, 8.73, 14.09], [2.43, 0.94, 14.92], [4.86, 3.52, 15.18], [2.43, 6.1, 15.43], [0.0, 7.57, 16.26], [2.43, 1.38, 17.84], [0.0, 2.85, 18.67], [2.43, 5.43, 18.92], [4.86, 8.02, 19.18], [0.0, 0.22, 20.01], [4.86, 3.3, 21.59], [2.43, 4.76, 22.42], [4.86, 7.35, 22.72], [0.04, 0.66, 22.97], [2.48, 2.12, 23.72], [2.53, 5.19, 25.32], [0.04, 6.59, 26.24], [0.26, 18.42, 26.7], [2.8, 2.52, 26.63], [0.5, 3.98, 27.41], [4.86, 14.16, 7.06], [2.43, 15.62, 7.36], [4.86, 18.21, 7.64], [4.86, 11.48, 7.89], [2.43, 12.89, 8.79], [2.43, 16.04, 10.29], [4.86, 17.53, 11.14], [4.86, 10.87, 11.43], [2.43, 13.45, 11.68], [0.0, 14.92, 12.51], [4.86, 17.99, 14.09], [0.0, 10.2, 14.92], [2.43, 12.78, 15.18], [4.86, 15.36, 15.43], [2.43, 16.83, 16.26], [4.86, 10.64, 17.84], [2.43, 12.11, 18.67], [4.86, 14.69, 18.92], [2.43, 17.28, 19.18], [2.43, 9.48, 20.01], [2.43, 12.56, 21.59], [0.0, 14.02, 22.42], [2.43, 16.61, 22.72], [2.39, 9.92, 22.97], [4.81, 11.38, 23.72], [4.76, 14.45, 25.32], [2.39, 15.85, 26.24], [2.17, 9.16, 26.7], [4.49, 11.79, 26.63], [1.93, 13.24, 27.41], [1.22, 17.91, 50.5], [3.64, 17.91, 50.5], [3.64, 17.91, 48.19], [1.21, 17.91, 48.18], [1.21, 17.91, 45.86], [3.64, 17.91, 45.86], [3.64, 17.91, 43.52], [1.21, 17.91, 43.52], [1.21, 17.91, 41.18], [3.64, 17.91, 41.18], [3.64, 17.91, 38.84], [1.21, 17.91, 38.84], [1.21, 17.91, 36.49], [3.64, 17.91, 36.49], [3.64, 17.91, 34.15], [1.21, 17.91, 34.15], [1.18, 17.91, 31.82], [3.62, 17.89, 31.87], [3.55, 17.86, 29.61], [1.11, 17.98, 29.31], [1.22, 4.02, 50.5], [3.64, 4.02, 50.5], [3.64, 4.02, 48.19], [1.21, 4.02, 48.18], [1.21, 4.02, 45.86], [3.64, 4.02, 45.86], [3.64, 4.02, 43.52], [1.21, 4.02, 43.52], [1.21, 4.02, 41.18], [3.64, 4.02, 41.18], [3.64, 4.02, 38.84], [1.21, 4.02, 38.84], [1.21, 4.02, 36.49], [3.64, 4.02, 36.49], [3.64, 4.02, 34.15], [1.21, 4.02, 34.15], [1.12, 4.05, 31.82], [3.54, 4.01, 31.8], [3.4, 4.02, 29.53], [0.93, 4.05, 29.36], [3.65, 1.71, 50.5], [1.21, 1.71, 50.5], [1.21, 1.71, 48.19], [3.64, 1.71, 48.18], [3.64, 1.71, 45.86], [1.21, 1.71, 45.86], [1.21, 1.71, 43.52], [3.64, 1.71, 43.52], [3.64, 1.71, 41.18], [1.21, 1.71, 41.18], [1.21, 1.71, 38.84], [3.64, 1.71, 38.84], [3.64, 1.71, 36.49], [1.21, 1.71, 36.49], [1.21, 1.71, 34.15], [3.64, 1.71, 34.15], [3.63, 1.7, 31.87], [1.2, 1.72, 31.82], [1.21, 1.71, 29.55], [3.66, 1.6, 29.61], [1.22, 8.65, 50.5], [3.64, 8.65, 50.5], [3.64, 8.65, 48.19], [1.21, 8.65, 48.18], [1.21, 8.65, 45.86], [3.64, 8.65, 45.86], [3.64, 8.65, 43.52], [1.21, 8.65, 43.52], [1.21, 8.65, 41.18], [3.64, 8.65, 41.18], [3.64, 8.65, 38.84], [1.21, 8.65, 38.84], [1.21, 8.65, 36.49], [3.64, 8.65, 36.49], [3.64, 8.65, 34.15], [1.21, 8.65, 34.15], [1.24, 8.64, 31.82], [3.66, 8.63, 31.87], [3.73, 8.6, 29.61], [1.31, 8.72, 29.31], [3.65, 6.34, 50.5], [1.21, 6.34, 50.5], [1.21, 6.34, 48.19], [3.64, 6.34, 48.18], [3.64, 6.34, 45.86], [1.21, 6.34, 45.86], [1.21, 6.34, 43.52], [3.64, 6.34, 43.52], [3.64, 6.34, 41.18], [1.21, 6.34, 41.18], [1.21, 6.34, 38.84], [3.64, 6.34, 38.84], [3.64, 6.34, 36.49], [1.21, 6.34, 36.49], [1.21, 6.34, 34.15], [3.64, 6.34, 34.15], [3.59, 6.32, 31.84], [1.15, 6.35, 31.76], [1.12, 6.41, 29.37], [3.48, 6.35, 29.57], [1.22, 13.28, 50.5], [3.64, 13.28, 50.5], [3.64, 13.28, 48.19], [1.21, 13.28, 48.18], [1.21, 13.28, 45.86], [3.64, 13.28, 45.86], [3.64, 13.28, 43.52], [1.21, 13.28, 43.52], [1.21, 13.28, 41.18], [3.64, 13.28, 41.18], [3.64, 13.28, 38.84], [1.21, 13.28, 38.84], [1.21, 13.28, 36.49], [3.64, 13.28, 36.49], [3.64, 13.28, 34.15], [1.21, 13.28, 34.15], [1.31, 13.31, 31.82], [3.74, 13.27, 31.8], [3.89, 13.28, 29.53], [1.5, 13.31, 29.36], [3.65, 10.97, 50.5], [1.21, 10.97, 50.5], [1.21, 10.97, 48.19], [3.64, 10.97, 48.18], [3.64, 10.97, 45.86], [1.21, 10.97, 45.86], [1.21, 10.97, 43.52], [3.64, 10.97, 43.52], [3.64, 10.97, 41.18], [1.21, 10.97, 41.18], [1.21, 10.97, 38.84], [3.64, 10.97, 38.84], [3.64, 10.97, 36.49], [1.21, 10.97, 36.49], [1.21, 10.97, 34.15], [3.64, 10.97, 34.15], [3.66, 10.96, 31.86], [1.22, 10.98, 31.82], [1.22, 10.97, 29.54], [3.62, 10.86, 29.61], [3.65, 15.6, 50.5], [1.21, 15.6, 50.5], [1.21, 15.6, 48.19], [3.64, 15.6, 48.18], [3.64, 15.6, 45.86], [1.21, 15.6, 45.86], [1.21, 15.6, 43.52], [3.64, 15.6, 43.52], [3.64, 15.6, 41.18], [1.21, 15.6, 41.18], [1.21, 15.6, 38.84], [3.64, 15.6, 38.84], [3.64, 15.6, 36.49], [1.21, 15.6, 36.49], [1.21, 15.6, 34.15], [3.64, 15.6, 34.15], [3.69, 15.58, 31.84], [1.28, 15.61, 31.76], [1.31, 15.67, 29.37], [3.8, 15.61, 29.57]], "largest_force_eV_per_A": 0.015}, "notes_on_the_results": {"warnings": ["The slab of CdO carries a field. The values are less sure for that.", "The comparison with measurements had no search of the whole zone, and took every spin–orbit shift from r²SCAN, so it doesn't test how the edges of BaMg₂Bi₂ and CdO are found here."], "why_null": "Values of valence_offset_eV, conduction_offset_eV, interface_dipole_eV and alignment that aren't known to be sound are left out."}, "run_times": ["structure search with the learned potential PET-MAD and D3 (220 atoms): 324 s on 16 vCPUs (AMD EPYC).", "r²SCAN+rVV10 potentials and edges of a bulk crystal in our DFT code, 2 runs (2 to 5 atoms): 4 to 6 s each on 16 vCPUs (AMD EPYC).", "HSE06 band edges of a bulk crystal in our DFT code, 2 runs (2 to 5 atoms): 5 to 9 s each on 16 vCPUs (AMD EPYC).", "r²SCAN+rVV10 relaxation of a slab in our DFT code, 3 runs (60 to 220 atoms): 98 to 1,716 s each on 16 vCPUs (AMD EPYC, Intel Xeon).", "r²SCAN+rVV10 single point of a slab in our DFT code (220 atoms): 907 s on 60 vCPUs (Intel Xeon).", "r²SCAN+rVV10 single point of a slab in our DFT code, 2 runs (60 to 160 atoms): 80 to 426 s each on 16 vCPUs (AMD EPYC, Intel Xeon).", "HSE06 band edges of BaMg₂Bi₂, at listed points and over the zone, in our DFT code (5 atoms): 14 s on 16 vCPUs (Intel Xeon).", "HSE06 band edges of BaMg₂Bi₂ over the zone, without and with spin–orbit coupling, each started from r²SCAN, in our DFT code (5 atoms): 392 s on 16 vCPUs (Intel Xeon).", "HSE06 band edges of CdO, at listed points and over the zone, in our DFT code (2 atoms): 8 s on 16 vCPUs (AMD EPYC).", "HSE06 band edges of CdO over the zone, without and with spin–orbit coupling, each started from r²SCAN, in our DFT code (2 atoms): 44 s on 16 vCPUs (Intel Xeon)."]}